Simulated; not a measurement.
{"material": "R-3m Al₄C₃(0001) on Fm-3m AgBr(100)", "family": "junctions of semiconductors and insulators", "design": {"substrate": "AgBr", "film": "Al4C3", "fit": 1}, "method": "One abrupt interface between two stoichiometric slabs in vacuum, at 0 K, with the film strained to the substrate. Indices are on the axes of each space group's standard setting. Each crystal was relaxed beforehand in r²SCAN+rVV10 in VASP. The learned potential PET-MAD ranked its faces and endings, and with D3 chose the arrangement, and but for magnetic metals and some other magnets set the film's thinning and inner displacements and each slab's far face, which DFT holds as they are. r²SCAN+rVV10 in our DFT code (PAW, 480 eV, dipole correction) relaxed up to 6 Å on each side of the interface, and the same atoms of each slab alone, for up to three pairs of endings. The values are those of the pair with the highest work of separation less the cost of its two cuts, which is the potential's less what the bare slabs gain in DFT. Band edges are those of the unstrained bulk crystals in HSE06, plus any spin–orbit shift from r²SCAN in VASP, lined up by the atoms' potentials in each slab's middle, and followed to the interface along any field there.", "check_against_measurements": {"summary": "The valence offsets were compared with published measurements on 103 pairs, whatever face was measured, and the conduction offsets on 40, many of them derived from measured gaps. They were 0.91 and 0.93 eV off (root mean square). Half of the valence offsets were within 0.38 eV, but 19 missed by over 1 eV, and the worst by 3.9 eV. Sorted afterwards, those with a face that is said to be made neutral by a partly filled plane, or with a warning of a field, did no better than predicting no change, and those with a gap of over 6 eV were about 1.2 eV off. The work and the dipole are unchecked. About a fifth of the library was added after this comparison: most of its magnets, ordered alloys and semimetals, every crystal of over 24 atoms, and those with Pr, Nd or a noble gas.", "properties": {"valence offset": {"bar": "missed, with a mean error in a change of 0.92 eV, against a bar of 0.35 and 1.76 for predicting no change", "least_change_taken_as_resolved": "0.95 eV"}, "conduction offset": {"bar": "missed, with a mean error in a change of 0.70 eV, against a bar of 0.35 and 1.42 for predicting no change", "least_change_taken_as_resolved": "0.95 eV"}}}, "known_limit": "Our DFT code often warns that a k-mesh, which is shifted off Γ, lacks the crystal's symmetry. For 107 bulk crystals with that warning, the HSE06 gaps were within 0.1 eV of VASP's. Its effect on the slabs is untested.", "warnings": ["Nothing tests how far the two crystals would react in time, or whether this interface could be grown. Other faces, endings or oxygen contents can give very different values."], "substrate": {"formula": "AgBr", "space_group": "Fm-3m", "lattice_lengths_A": [5.74, 5.74, 5.74], "face": "(100)", "cells_in_the_ending": 1, "outer_planes_before_relaxing": "AgBr, AgBr at 2.9 Å", "on_the_relaxed_bare_face": "each element's outermost atom lies at a depth of 0.0 Å for Br and 0.4 Å for Ag", "hse06_gap_eV": 1.94, "r2scan_rvv10_gap_without_spin_orbit_coupling_eV": 1.24, "spin_orbit_coupling_included": true, "bare_ionisation_energy_eV": 6.06, "bare_electron_affinity_eV": 4.11}, "film": {"formula": "Al4C3", "space_group": "R-3m", "lattice_lengths_A": [3.33, 3.33, 24.898], "face": "(0001)", "cells_in_the_ending": 1, "outer_planes_before_relaxing": "Al, C at 0.3 Å, Al at 2.2 Å", "on_the_relaxed_bare_face": "each element's outermost atom lies at a depth of 0.0 Å for Al and 0.2 Å for C", "note": "The lattice lengths are the unstrained crystal's, and the bare levels the strained film's.", "hse06_gap_eV": 2.14, "r2scan_rvv10_gap_without_spin_orbit_coupling_eV": 1.67, "spin_orbit_coupling_included": false, "bare_ionisation_energy_eV": 4.89, "bare_electron_affinity_eV": 2.74}, "fit": "5 cells of Al₄C₃(0001) on 3 of AgBr(100), with [10-10] along [001], in 49.4 Å² and 153 atoms; the film is strained by +3.4% and −0.5% in the plane and −0.2% along its normal", "values": {"valence_offset_eV": 0.11, "conduction_offset_eV": 0.31, "work_of_separation_J_per_m2": 0.65, "shortest_distance_across_A": 2.44, "interface_dipole_eV": -1.06, "alignment": "between types I and II, as the two valence edges are nearly level"}, "standard_errors": {}, "definitions": {"valence_offset_eV": "The film's valence edge less the substrate's.", "conduction_offset_eV": "The film's conduction edge less the substrate's.", "work_of_separation_J_per_m2": "The energy to part the interface into two relaxed slabs, with the film still strained.", "shortest_distance_across_A": "The shortest distance between an atom of the substrate and one of the film.", "interface_dipole_eV": "How far joining raises the film's levels against the substrate's, from where a common vacuum level puts them."}, "search": ["the learned potential PET-MAD, with D3's dispersion, relaxed 32 placings, and has a work of separation of 0.61 J/m² for this one", "AgBr ends, before relaxing and in one cell of its face, in AgBr, AgBr at 2.9 Å", "Al₄C₃ ends, before relaxing and in one cell of its face, in Al, C at 0.3 Å, Al at 2.2 Å"], "other_endings": [], "bonding": "shortest distance across 2.44 Å (C–Ag, the film's atom first); contacts within 1.17 times their covalent radii and 0.7 Å of both atoms' shortest: C–Ag 4.0 per nm² at 2.44–2.45 Å, Al–Ag 6.1 per nm² at 2.69–3.02 Å", "structure": {"cell_A": [[4.059, 4.059, 0.0], [-8.117, 4.059, 0.0], [0.0, 0.0, 60.48]], "symbols": "Ag Br Ag Br Ag Br Ag Br Ag Br Ag Br Ag Br Ag Br Ag Br Ag Br Ag Br Ag Br Ag Br Ag Br Ag Br Ag Br Ag Br Ag Br Ag Br Ag Br Ag Br Ag Br Ag Br Ag Br Al C Al C Al C Al Al C Al C Al C Al Al C Al C Al C Al Al C Al C Al C Al Al C Al C Al C Al Al C Al C Al C Al Al C Al C Al C Al Al C Al C Al C Al Al C Al C Al C Al Al C Al C Al C Al Al C Al C Al C Al Al C Al C Al C Al Al C Al C Al C Al Al C Al C Al C Al Al C Al C Al C Al", "substrate_atoms": 48, "positions_from_the_learned_potential_A": [[-2.03, 6.1, 7.58], [-4.06, 4.08, 7.29], [-4.05, 4.07, 10.14], [-2.02, 6.1, 10.36], [-2.03, 6.09, 13.18], [-4.06, 4.06, 13.18], [-4.06, 4.06, 16.05], [-2.03, 6.09, 16.05], [-2.03, 6.09, 18.92], [-4.06, 4.06, 18.92], [-4.06, 4.06, 21.79], [-2.03, 6.09, 21.79], [-2.13, 6.07, 24.59], [-4.11, 4.02, 24.75], [-4.15, 4.01, 28.11], [-2.1, 6.03, 27.47], [2.03, 2.05, 7.58], [-0.0, 0.02, 7.29], [0.01, 0.01, 10.14], [2.04, 2.04, 10.36], [2.03, 2.03, 13.18], [0.0, 0.0, 13.18], [0.0, 0.0, 16.05], [2.03, 2.03, 16.05], [2.03, 2.03, 18.92], [0.0, 0.0, 18.92], [0.0, 0.0, 21.79], [2.03, 2.03, 21.79], [-6.11, 6.02, 24.59], [4.01, 4.03, 24.75], [-4.12, 8.02, 28.11], [-6.15, 6.02, 27.47], [-2.03, 2.05, 7.58], [-0.0, 4.08, 7.29], [0.01, 4.07, 10.14], [-2.02, 2.04, 10.36], [-2.03, 2.03, 13.18], [0.0, 4.06, 13.18], [0.0, 4.06, 16.05], [-2.03, 2.03, 16.05], [-2.03, 2.03, 18.92], [0.0, 4.06, 18.92], [0.0, 4.06, 21.79], [-2.03, 2.03, 21.79], [-2.06, 2.02, 24.59], [-0.03, 4.05, 24.67], [-0.01, 4.05, 27.52], [-2.04, 2.02, 27.38], [-3.96, 7.4, 53.19], [-5.33, 6.03, 52.98], [-5.32, 6.04, 51.04], [-3.98, 7.38, 50.04], [2.22, 3.84, 49.06], [2.23, 3.85, 47.15], [-4.01, 7.35, 46.82], [2.24, 3.86, 45.0], [-4.01, 7.36, 44.67], [-3.98, 7.37, 42.76], [2.23, 3.85, 41.77], [-0.49, 1.13, 40.78], [-0.47, 1.15, 38.87], [2.21, 3.83, 38.54], [0.34, 4.4, 36.73], [2.22, 3.84, 36.39], [2.25, 3.83, 34.49], [-5.35, 5.98, 33.46], [-4.03, 7.32, 32.44], [-4.03, 7.33, 30.44], [-2.14, 6.71, 30.19], [-2.33, 1.72, 53.19], [0.35, 4.41, 52.98], [0.37, 4.42, 51.04], [-2.36, 1.69, 50.04], [-4.27, 2.22, 49.06], [-4.26, 2.23, 47.15], [-2.39, 1.67, 46.82], [-4.25, 2.24, 45.0], [-2.38, 1.67, 44.67], [-2.36, 1.69, 42.76], [-4.27, 2.22, 41.77], [-2.93, 3.56, 40.78], [-2.91, 3.58, 38.87], [-4.28, 2.21, 38.54], [-2.09, 6.84, 36.73], [-4.28, 2.22, 36.39], [-4.28, 2.24, 34.49], [0.31, 4.37, 33.55], [-2.41, 1.64, 32.6], [-2.41, 1.64, 30.69], [-0.56, 1.15, 30.42], [0.91, 2.53, 53.19], [-0.46, 1.16, 52.98], [-0.45, 1.17, 51.04], [0.89, 2.51, 50.04], [-1.02, 3.03, 49.06], [-1.02, 3.04, 47.15], [0.86, 2.48, 46.82], [-1.01, 3.05, 45.0], [0.86, 2.49, 44.67], [0.89, 2.5, 42.76], [-1.02, 3.03, 41.77], [0.32, 4.38, 40.78], [0.34, 4.39, 38.87], [-1.04, 3.02, 38.54], [-2.9, 3.59, 36.73], [-1.03, 3.03, 36.39], [-1.0, 3.04, 34.49], [-0.48, 1.1, 33.51], [0.86, 2.45, 32.55], [0.83, 2.47, 30.62], [-5.46, 5.98, 30.19], [-4.77, 4.16, 53.19], [-2.08, 6.84, 52.98], [-2.07, 6.85, 51.04], [-4.79, 4.13, 50.04], [-6.71, 4.65, 49.06], [-6.7, 4.66, 47.15], [-4.82, 4.1, 46.82], [-6.69, 4.67, 45.0], [-4.82, 4.11, 44.67], [-4.8, 4.13, 42.76], [-6.7, 4.66, 41.77], [-5.36, 6.0, 40.78], [-5.34, 6.02, 38.87], [-6.72, 4.64, 38.54], [-0.47, 1.15, 36.73], [-6.71, 4.65, 36.39], [-6.71, 4.63, 34.47], [-2.13, 6.82, 33.46], [-4.85, 4.09, 32.44], [-4.84, 4.08, 30.44], [-2.9, 3.49, 30.42], [-1.52, 4.97, 53.19], [-2.9, 3.6, 52.98], [-2.88, 3.6, 51.04], [-1.55, 4.94, 50.04], [-3.46, 5.46, 49.06], [-3.45, 5.47, 47.15], [-1.58, 4.91, 46.82], [-3.44, 5.48, 45.0], [-1.57, 4.92, 44.67], [-1.55, 4.94, 42.76], [-3.46, 5.47, 41.77], [-2.12, 6.81, 40.78], [-2.1, 6.83, 38.87], [-3.47, 5.45, 38.54], [-5.34, 6.02, 36.73], [-3.46, 5.46, 36.39], [-3.48, 5.46, 34.47], [-2.95, 3.57, 33.5], [-1.6, 4.91, 32.55], [-1.58, 4.89, 30.62], [0.29, 4.34, 30.46]], "relaxed_positions_A": [[-2.03, 6.1, 7.58], [-4.06, 4.08, 7.29], [-4.05, 4.07, 10.14], [-2.02, 6.1, 10.36], [-2.03, 6.09, 13.18], [-4.06, 4.06, 13.18], [-4.06, 4.06, 16.05], [-2.03, 6.09, 16.05], [-2.03, 6.09, 18.92], [-4.06, 4.06, 18.92], [-4.06, 4.06, 21.79], [-2.03, 6.09, 21.79], [-2.1, 6.09, 24.6], [-4.09, 4.03, 24.71], [-4.18, 4.01, 28.1], [-2.11, 6.0, 27.45], [2.03, 2.05, 7.58], [-0.0, 0.02, 7.29], [0.01, 0.01, 10.14], [2.04, 2.04, 10.36], [2.03, 2.03, 13.18], [0.0, 0.0, 13.18], [0.0, 0.0, 16.05], [2.03, 2.03, 16.05], [2.03, 2.03, 18.92], [0.0, 0.0, 18.92], [0.0, 0.0, 21.79], [2.03, 2.03, 21.79], [-6.1, 6.03, 24.6], [4.02, 4.03, 24.71], [-4.11, 7.99, 28.1], [-6.18, 6.01, 27.45], [-2.03, 2.05, 7.58], [-0.0, 4.08, 7.29], [0.01, 4.07, 10.14], [-2.02, 2.04, 10.36], [-2.03, 2.03, 13.18], [0.0, 4.06, 13.18], [0.0, 4.06, 16.05], [-2.03, 2.03, 16.05], [-2.03, 2.03, 18.92], [0.0, 4.06, 18.92], [0.0, 4.06, 21.79], [-2.03, 2.03, 21.79], [-2.05, 2.02, 24.6], [-0.02, 4.04, 24.62], [-0.01, 4.05, 27.44], [-2.05, 2.01, 27.39], [-3.96, 7.4, 53.21], [-5.33, 6.03, 52.99], [-5.32, 6.04, 51.05], [-3.98, 7.37, 50.05], [2.22, 3.84, 49.08], [2.23, 3.85, 47.16], [-4.01, 7.34, 46.83], [2.24, 3.86, 45.02], [-4.01, 7.35, 44.69], [-3.99, 7.37, 42.78], [2.22, 3.84, 41.79], [-0.49, 1.12, 40.8], [-0.48, 1.14, 38.88], [2.21, 3.83, 38.55], [0.34, 4.4, 36.74], [2.22, 3.84, 36.41], [2.25, 3.84, 34.5], [-5.35, 5.98, 33.47], [-4.03, 7.32, 32.44], [-4.03, 7.35, 30.46], [-2.13, 6.72, 30.2], [-2.33, 1.72, 53.21], [0.35, 4.4, 52.99], [0.36, 4.41, 51.05], [-2.36, 1.69, 50.05], [-4.27, 2.21, 49.08], [-4.26, 2.22, 47.16], [-2.39, 1.66, 46.83], [-4.26, 2.23, 45.02], [-2.38, 1.67, 44.69], [-2.36, 1.69, 42.78], [-4.27, 2.22, 41.79], [-2.93, 3.56, 40.8], [-2.91, 3.58, 38.88], [-4.28, 2.2, 38.55], [-2.09, 6.83, 36.74], [-4.28, 2.21, 36.41], [-4.27, 2.25, 34.5], [0.32, 4.37, 33.56], [-2.41, 1.64, 32.59], [-2.41, 1.65, 30.7], [-0.55, 1.16, 30.4], [0.91, 2.53, 53.21], [-0.46, 1.16, 52.99], [-0.45, 1.16, 51.05], [0.89, 2.5, 50.05], [-1.02, 3.03, 49.08], [-1.02, 3.04, 47.16], [0.86, 2.47, 46.83], [-1.01, 3.04, 45.02], [0.86, 2.48, 44.69], [0.88, 2.5, 42.78], [-1.02, 3.03, 41.79], [0.32, 4.37, 40.8], [0.34, 4.39, 38.88], [-1.04, 3.01, 38.55], [-2.9, 3.59, 36.74], [-1.03, 3.02, 36.41], [-1.0, 3.05, 34.51], [-0.48, 1.11, 33.52], [0.86, 2.46, 32.55], [0.84, 2.49, 30.64], [-5.46, 5.98, 30.2], [-4.77, 4.15, 53.21], [-2.08, 6.84, 52.99], [-2.07, 6.85, 51.05], [-4.8, 4.13, 50.05], [-6.71, 4.65, 49.08], [-6.7, 4.66, 47.16], [-4.83, 4.1, 46.83], [-6.69, 4.67, 45.02], [-4.82, 4.11, 44.69], [-4.8, 4.12, 42.78], [-6.7, 4.65, 41.79], [-5.37, 6.0, 40.8], [-5.35, 6.01, 38.88], [-6.72, 4.64, 38.55], [-0.47, 1.15, 36.74], [-6.71, 4.65, 36.41], [-6.71, 4.63, 34.49], [-2.13, 6.82, 33.47], [-4.85, 4.08, 32.44], [-4.82, 4.09, 30.46], [-2.89, 3.5, 30.4], [-1.52, 4.96, 53.21], [-2.9, 3.59, 52.99], [-2.88, 3.6, 51.05], [-1.55, 4.94, 50.05], [-3.46, 5.46, 49.08], [-3.45, 5.47, 47.16], [-1.58, 4.91, 46.83], [-3.44, 5.48, 45.02], [-1.57, 4.92, 44.69], [-1.55, 4.94, 42.78], [-3.46, 5.47, 41.79], [-2.12, 6.81, 40.8], [-2.1, 6.82, 38.88], [-3.47, 5.45, 38.55], [-5.34, 6.02, 36.74], [-3.47, 5.46, 36.41], [-3.49, 5.46, 34.49], [-2.95, 3.57, 33.52], [-1.59, 4.91, 32.55], [-1.57, 4.89, 30.64], [0.3, 4.35, 30.43]], "largest_force_eV_per_A": 0.037}, "run_times": ["structure search with the learned potential PET-MAD and D3 (153 atoms): 392 s on 16 vCPUs (AMD EPYC).", "r²SCAN+rVV10 potentials and edges of a bulk crystal in our DFT code, 2 runs (2 to 7 atoms): 5 s each on 16 vCPUs (AMD EPYC).", "HSE06 band edges of a bulk crystal in our DFT code, 2 runs (2 to 7 atoms): 5 to 17 s each on 16 vCPUs (AMD EPYC).", "r²SCAN+rVV10 relaxation of a slab in our DFT code, 3 runs (48 to 153 atoms): 45 to 387 s each on 16 vCPUs (AMD EPYC).", "r²SCAN+rVV10 single point of a slab in our DFT code, 3 runs (48 to 153 atoms): 34 to 251 s each on 16 vCPUs (AMD EPYC)."]}